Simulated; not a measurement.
{"material": "P-3m1 MgBr₂(0001) on Cmcm InPO₄(010)", "family": "junctions of semiconductors and insulators", "design": {"substrate": "InPO4", "film": "MgBr2", "fit": 1}, "method": "One abrupt interface between two stoichiometric slabs in vacuum, at 0 K, with the film strained to the substrate. Each crystal was relaxed beforehand in r²SCAN+rVV10 in VASP. The learned potential PET-MAD ranked its faces and endings, and with D3 chose the arrangement, and but for a ferromagnet set the film's thinning and inner displacements and each slab's far face, which DFT holds as they are. r²SCAN+rVV10 in our DFT code (PAW, 480 eV, dipole correction) relaxed up to 6 Å on each side of the interface, and the same atoms of each slab alone, for up to three pairs of endings. The values are those of the pair with the highest work of separation less what its two cuts cost in the potential. Band edges are those of the unstrained bulk crystals in HSE06, plus any spin–orbit shift from r²SCAN in VASP, lined up by the atoms' potentials in each slab's middle, and followed to the interface along any field there.", "check_against_measurements": {"summary": "The valence offsets were compared with published measurements on 103 pairs, whatever face was measured, and the conduction offsets on 40, many of them derived from measured gaps. They were 0.91 and 0.93 eV off (root mean square). Half of the valence offsets were within 0.38 eV, but 19 missed by over 1 eV, and the worst by 3.9 eV. Sorted afterwards, those with a face that is said to be made neutral by a partly filled plane, or with a warning of a field, did no better than predicting no change, and those with a gap of over 6 eV were about 1.2 eV off. The work and the dipole are unchecked. About a fifth of the library was added after this comparison: most of its magnets, ordered alloys and semimetals, every crystal of over 24 atoms, and those with Pr, Nd or a noble gas.", "properties": {"valence offset": {"bar": "missed, with a mean error in a change of 0.92 eV, against a bar of 0.35 and 1.76 for predicting no change", "least_change_taken_as_resolved": "0.95 eV"}, "conduction offset": {"bar": "missed, with a mean error in a change of 0.70 eV, against a bar of 0.35 and 1.42 for predicting no change", "least_change_taken_as_resolved": "0.95 eV"}}}, "warnings": ["Nothing tests whether the two crystals would react, or whether this interface could be grown. Other faces, endings or oxygen contents can give very different values."], "substrate": {"formula": "InPO4", "space_group": "Cmcm", "lattice_lengths_A": [5.329, 7.944, 6.783], "face": "(010)", "cells_in_the_ending": 1, "outer_planes_before_relaxing": "O₂, P at 0.8 Å, In₂O₂ at 1.8 Å, O₂ at 2.2 Å", "hse06_gap_eV": 4.53, "spin_orbit_coupling_included": true, "bare_ionisation_energy_eV": 9.75, "bare_electron_affinity_eV": 5.22}, "film": {"formula": "MgBr2", "space_group": "P-3m1", "lattice_lengths_A": [3.824, 3.824, 6.25], "face": "(0001)", "cells_in_the_ending": 1, "outer_planes_before_relaxing": "Br, Mg at 1.5 Å, Br at 3.0 Å", "hse06_gap_eV": 5.46, "spin_orbit_coupling_included": true, "bare_ionisation_energy_eV": 7.94, "bare_electron_affinity_eV": 2.48}, "fit": "8 cells of MgBr₂(0001) on 3 of InPO₄(010), with [1-100] along [001], in 108.4 Å² and 252 atoms; the film is strained by +4.5% and +2.4% in the plane and −2.2% along its normal", "values": {"valence_offset_eV": 1.65, "conduction_offset_eV": 2.59, "work_of_separation_J_per_m2": 0.17, "shortest_distance_across_A": 3.06, "interface_dipole_eV": -0.16, "alignment": "staggered (type II), with the lower conduction edge in InPO₄ and the higher valence edge in MgBr₂"}, "standard_errors": {}, "definitions": {"valence_offset_eV": "The film's valence edge less the substrate's.", "conduction_offset_eV": "The film's conduction edge less the substrate's.", "work_of_separation_J_per_m2": "The energy to part the interface into two relaxed slabs, with the film still strained.", "shortest_distance_across_A": "The shortest distance between an atom of the substrate and one of the film.", "interface_dipole_eV": "How far joining raises the film's levels against the substrate's, from where a common vacuum level puts them."}, "search": ["the learned potential PET-MAD, with D3's dispersion, relaxed 32 placings, and has a work of separation of 0.18 J/m² for this one", "InPO₄ ends, before relaxing and in one cell of its face, in O₂, P at 0.8 Å, In₂O₂ at 1.8 Å, O₂ at 2.2 Å", "MgBr₂ ends, before relaxing and in one cell of its face, in Br, Mg at 1.5 Å, Br at 3.0 Å"], "other_endings": [], "bonding": "shortest distance across 3.06 Å (Br–O, the film's atom first); contacts within 1.17 times their covalent radii and 0.7 Å of both atoms' shortest: none", "structure": {"cell_A": [[0.0, 6.783, 0.0], [-15.988, 0.0, 0.0], [0.0, 0.0, 50.4]], "symbols": "O O P O O In In O O P O O O O P O O In In O O P O O O O P O O In In O O P O O O O P O O In In O O P O O O O P O O In In O O P O O O O P O O In In O O P O O O O P O O In In O O P O O O O P O O In In O O P O O O O P O O In In O O P O O O O P O O In In O O P O O O O P O O In In O O P O O O O P O O In In O O P O O O O P O O In In O O P O O O O P O O In In O O P O O O O P O O In In O O P O O Br Mg Br Br Mg Br Br Mg Br Br Mg Br Br Mg Br Br Mg Br Br Mg Br Br Mg Br Br Mg Br Br Mg Br Br Mg Br Br Mg Br Br Mg Br Br Mg Br Br Mg Br Br Mg Br Br Mg Br Br Mg Br Br Mg Br Br Mg Br Br Mg Br Br Mg Br Br Mg Br Br Mg Br", "substrate_atoms": 180, "positions_from_the_learned_potential_A": [[-7.26, 3.79, 6.7], [-7.26, 6.38, 6.7], [-7.77, 5.09, 7.33], [-9.35, 5.08, 7.59], [-6.96, 5.09, 8.7], [-10.93, 3.43, 8.24], [-10.93, 6.75, 8.24], [-6.84, 1.7, 8.44], [-9.46, 1.69, 8.39], [-8.16, 1.69, 9.32], [-8.11, 2.97, 10.12], [-8.11, 0.42, 10.12], [-10.62, 3.78, 10.28], [-10.62, 6.4, 10.28], [-10.65, 5.09, 11.04], [-6.6, 5.09, 11.95], [-9.39, 5.09, 11.95], [-7.99, 3.39, 12.18], [-7.99, 0.0, 12.18], [-9.39, 1.7, 12.42], [-6.6, 1.7, 12.42], [-10.66, 1.7, 13.33], [-10.66, 2.99, 14.11], [-10.66, 0.41, 14.11], [-7.99, 3.8, 14.22], [-7.99, 6.38, 14.22], [-7.99, 5.09, 15.01], [-9.27, 5.09, 15.92], [-6.72, 5.09, 15.92], [-10.66, 3.39, 16.15], [-10.66, 0.0, 16.15], [-6.72, 1.7, 16.39], [-9.27, 1.7, 16.39], [-7.99, 1.7, 17.3], [-7.99, 2.99, 18.08], [-7.99, 0.41, 18.08], [-10.66, 3.8, 18.19], [-10.66, 6.38, 18.19], [-10.66, 5.09, 18.98], [-6.6, 5.09, 19.89], [-9.39, 5.09, 19.89], [-7.99, 3.39, 20.13], [-7.99, 0.0, 20.13], [-9.39, 1.7, 20.36], [-6.6, 1.7, 20.36], [-10.66, 1.77, 21.25], [-10.65, 3.17, 21.83], [-10.67, 0.59, 22.2], [-8.09, 3.98, 22.3], [-8.04, 6.54, 22.18], [-7.98, 5.31, 23.05], [-9.27, 5.37, 24.02], [-6.64, 5.3, 23.86], [-10.44, 3.6, 23.8], [-10.87, 0.28, 24.26], [-6.7, 1.3, 24.24], [-9.32, 1.89, 24.45], [-7.86, 1.79, 25.23], [-7.39, 3.25, 25.41], [-8.1, 0.87, 26.35], [-1.93, 3.79, 6.7], [-1.94, 6.38, 6.7], [-2.44, 5.09, 7.33], [-4.02, 5.08, 7.59], [-1.63, 5.09, 8.7], [-5.6, 3.43, 8.24], [-5.6, 6.75, 8.24], [-1.52, 1.7, 8.44], [-4.13, 1.69, 8.39], [-2.83, 1.69, 9.32], [-2.78, 2.97, 10.12], [-2.78, 0.42, 10.12], [-5.29, 3.78, 10.28], [-5.29, 6.4, 10.28], [-5.32, 5.09, 11.04], [-1.27, 5.09, 11.95], [-4.06, 5.09, 11.95], [-2.66, 3.39, 12.18], [-2.66, 0.0, 12.18], [-4.06, 1.7, 12.42], [-1.27, 1.7, 12.42], [-5.33, 1.7, 13.33], [-5.33, 2.99, 14.11], [-5.33, 0.41, 14.11], [-2.66, 3.8, 14.22], [-2.66, 6.38, 14.22], [-2.66, 5.09, 15.01], [-3.94, 5.09, 15.92], [-1.39, 5.09, 15.92], [-5.33, 3.39, 16.15], [-5.33, 0.0, 16.15], [-1.39, 1.7, 16.39], [-3.94, 1.7, 16.39], [-2.66, 1.7, 17.3], [-2.66, 2.99, 18.08], [-2.66, 0.41, 18.08], [-5.33, 3.8, 18.19], [-5.33, 6.38, 18.19], [-5.33, 5.09, 18.98], [-1.27, 5.09, 19.89], [-4.06, 5.09, 19.89], [-2.66, 3.39, 20.13], [-2.66, 0.0, 20.13], [-4.06, 1.7, 20.36], [-1.27, 1.7, 20.36], [-5.33, 1.7, 21.27], [-5.4, 3.0, 22.03], [-5.26, 0.39, 22.04], [-2.62, 3.64, 22.17], [-2.58, 6.21, 22.29], [-2.67, 4.87, 23.04], [-3.99, 4.88, 23.87], [-1.37, 4.81, 24.0], [-5.67, 3.36, 24.08], [-4.96, 0.04, 24.08], [-1.31, 1.5, 24.44], [-3.93, 2.09, 24.22], [-2.78, 1.62, 25.22], [-2.52, 2.56, 26.31], [-3.25, 0.16, 25.43], [-12.59, 3.79, 6.7], [-12.59, 6.38, 6.7], [-13.1, 5.09, 7.33], [-14.68, 5.08, 7.59], [-12.29, 5.09, 8.7], [-0.27, 3.43, 8.24], [-0.28, 6.75, 8.24], [-12.17, 1.7, 8.44], [-14.79, 1.69, 8.39], [-13.49, 1.69, 9.32], [-13.44, 2.97, 10.12], [-13.44, 0.42, 10.12], [-15.95, 3.78, 10.28], [-15.95, 6.4, 10.28], [-15.98, 5.09, 11.04], [-11.93, 5.09, 11.95], [-14.72, 5.09, 11.95], [-13.32, 3.39, 12.18], [-13.32, 0.0, 12.18], [-14.72, 1.7, 12.42], [-11.93, 1.7, 12.42], [0.0, 1.7, 13.33], [0.0, 2.99, 14.11], [0.0, 0.41, 14.11], [-13.32, 3.8, 14.22], [-13.32, 6.38, 14.22], [-13.32, 5.09, 15.01], [-14.6, 5.09, 15.92], [-12.05, 5.09, 15.92], [0.0, 3.39, 16.15], [0.0, 0.0, 16.15], [-12.05, 1.7, 16.39], [-14.6, 1.7, 16.39], [-13.32, 1.7, 17.3], [-13.32, 2.99, 18.08], [-13.32, 0.41, 18.08], [0.0, 3.8, 18.19], [0.0, 6.38, 18.19], [0.0, 5.09, 18.98], [-11.93, 5.09, 19.89], [-14.72, 5.09, 19.89], [-13.32, 3.39, 20.13], [-13.32, 0.0, 20.13], [-14.72, 1.7, 20.36], [-11.93, 1.7, 20.36], [-15.99, 1.63, 21.25], [-15.97, 2.8, 22.19], [-0.01, 0.22, 21.82], [-13.33, 3.81, 22.18], [-13.3, 6.36, 22.18], [-13.31, 5.08, 22.99], [-14.62, 5.04, 23.9], [-12.0, 5.14, 23.9], [-15.76, 3.11, 24.26], [-0.18, 6.58, 23.8], [-12.12, 2.24, 24.08], [-14.51, 1.16, 24.07], [-13.32, 1.69, 24.95], [-14.06, 2.83, 25.68], [-12.57, 0.55, 25.67], [-4.3, 5.54, 43.7], [-2.31, 4.41, 42.24], [-2.3, 6.67, 40.79], [-4.29, 5.56, 37.55], [-2.3, 4.43, 36.1], [-2.3, 6.69, 34.65], [-4.27, 5.6, 31.51], [-2.32, 4.47, 29.98], [-2.29, 6.71, 28.58], [-8.3, 5.54, 43.7], [-6.3, 4.41, 42.24], [-6.3, 6.67, 40.79], [-8.29, 5.56, 37.55], [-6.29, 4.43, 36.1], [-6.29, 6.69, 34.65], [-8.32, 5.63, 31.42], [-6.29, 4.46, 30.05], [-6.2, 6.68, 28.56], [-6.3, 2.15, 43.7], [-4.3, 1.01, 42.24], [-4.3, 3.28, 40.79], [-6.29, 2.17, 37.55], [-4.29, 1.04, 36.1], [-4.29, 3.3, 34.65], [-6.34, 2.17, 31.46], [-4.31, 1.07, 30.01], [-4.37, 3.35, 28.6], [-12.29, 5.54, 43.7], [-10.3, 4.41, 42.24], [-10.3, 6.67, 40.79], [-12.29, 5.56, 37.55], [-10.29, 4.43, 36.1], [-10.29, 6.69, 34.65], [-12.32, 5.58, 31.41], [-10.3, 4.45, 29.99], [-10.34, 6.68, 28.47], [-10.3, 2.15, 43.7], [-8.3, 1.01, 42.24], [-8.3, 3.28, 40.79], [-10.29, 2.17, 37.55], [-8.29, 1.04, 36.1], [-8.29, 3.3, 34.65], [-10.31, 2.16, 31.4], [-8.29, 1.05, 29.83], [-8.31, 3.37, 28.57], [-0.3, 5.54, 43.7], [-14.3, 4.41, 42.24], [-14.29, 6.67, 40.79], [-0.3, 5.56, 37.55], [-14.29, 4.43, 36.1], [-14.29, 6.69, 34.65], [-0.29, 5.58, 31.45], [-14.31, 4.45, 29.94], [-14.33, 6.72, 28.5], [-14.29, 2.15, 43.7], [-12.3, 1.01, 42.24], [-12.29, 3.28, 40.79], [-14.29, 2.17, 37.55], [-12.29, 1.04, 36.1], [-12.29, 3.3, 34.65], [-14.28, 2.19, 31.41], [-12.3, 1.06, 29.92], [-12.28, 3.33, 28.5], [-2.3, 2.15, 43.7], [-0.31, 1.01, 42.24], [-0.3, 3.28, 40.79], [-2.3, 2.17, 37.55], [-0.3, 1.04, 36.1], [-0.3, 3.3, 34.65], [-2.29, 2.22, 31.45], [-0.31, 1.07, 29.98], [-0.29, 3.34, 28.52]], "relaxed_positions_A": [[-7.26, 3.79, 6.7], [-7.26, 6.38, 6.7], [-7.77, 5.09, 7.33], [-9.35, 5.08, 7.59], [-6.96, 5.09, 8.7], [-10.93, 3.43, 8.24], [-10.93, 6.75, 8.24], [-6.84, 1.7, 8.44], [-9.46, 1.69, 8.39], [-8.16, 1.69, 9.32], [-8.11, 2.97, 10.12], [-8.11, 0.42, 10.12], [-10.62, 3.78, 10.28], [-10.62, 6.4, 10.28], [-10.65, 5.09, 11.04], [-6.6, 5.09, 11.95], [-9.39, 5.09, 11.95], [-7.99, 3.39, 12.18], [-7.99, 0.0, 12.18], [-9.39, 1.7, 12.42], [-6.6, 1.7, 12.42], [-10.66, 1.7, 13.33], [-10.66, 2.99, 14.11], [-10.66, 0.41, 14.11], [-7.99, 3.8, 14.22], [-7.99, 6.38, 14.22], [-7.99, 5.09, 15.01], [-9.27, 5.09, 15.92], [-6.72, 5.09, 15.92], [-10.66, 3.39, 16.15], [-10.66, 0.0, 16.15], [-6.72, 1.7, 16.39], [-9.27, 1.7, 16.39], [-7.99, 1.7, 17.3], [-7.99, 2.99, 18.08], [-7.99, 0.41, 18.08], [-10.66, 3.8, 18.19], [-10.66, 6.38, 18.19], [-10.66, 5.09, 18.98], [-6.6, 5.09, 19.89], [-9.39, 5.09, 19.89], [-7.99, 3.39, 20.13], [-7.99, 0.0, 20.13], [-9.39, 1.7, 20.36], [-6.6, 1.7, 20.36], [-10.66, 1.77, 21.26], [-10.64, 3.17, 21.84], [-10.67, 0.58, 22.2], [-8.07, 3.97, 22.27], [-8.04, 6.53, 22.16], [-7.98, 5.3, 23.03], [-9.27, 5.36, 23.99], [-6.65, 5.3, 23.85], [-10.47, 3.6, 23.83], [-10.86, 0.28, 24.27], [-6.71, 1.31, 24.18], [-9.32, 1.9, 24.43], [-7.85, 1.77, 25.2], [-7.37, 3.22, 25.41], [-8.08, 0.8, 26.28], [-1.93, 3.79, 6.7], [-1.94, 6.38, 6.7], [-2.44, 5.09, 7.33], [-4.02, 5.08, 7.59], [-1.63, 5.09, 8.7], [-5.6, 3.43, 8.24], [-5.6, 6.75, 8.24], [-1.52, 1.7, 8.44], [-4.13, 1.69, 8.39], [-2.83, 1.69, 9.32], [-2.78, 2.97, 10.12], [-2.78, 0.42, 10.12], [-5.29, 3.78, 10.28], [-5.29, 6.4, 10.28], [-5.32, 5.09, 11.04], [-1.27, 5.09, 11.95], [-4.06, 5.09, 11.95], [-2.66, 3.39, 12.18], [-2.66, 0.0, 12.18], [-4.06, 1.7, 12.42], [-1.27, 1.7, 12.42], [-5.33, 1.7, 13.33], [-5.33, 2.99, 14.11], [-5.33, 0.41, 14.11], [-2.66, 3.8, 14.22], [-2.66, 6.38, 14.22], [-2.66, 5.09, 15.01], [-3.94, 5.09, 15.92], [-1.39, 5.09, 15.92], [-5.33, 3.39, 16.15], [-5.33, 0.0, 16.15], [-1.39, 1.7, 16.39], [-3.94, 1.7, 16.39], [-2.66, 1.7, 17.3], [-2.66, 2.99, 18.08], [-2.66, 0.41, 18.08], [-5.33, 3.8, 18.19], [-5.33, 6.38, 18.19], [-5.33, 5.09, 18.98], [-1.27, 5.09, 19.89], [-4.06, 5.09, 19.89], [-2.66, 3.39, 20.13], [-2.66, 0.0, 20.13], [-4.06, 1.7, 20.36], [-1.27, 1.7, 20.36], [-5.33, 1.7, 21.27], [-5.39, 3.01, 22.02], [-5.26, 0.39, 22.02], [-2.62, 3.65, 22.16], [-2.59, 6.21, 22.27], [-2.67, 4.88, 23.03], [-4.0, 4.89, 23.86], [-1.38, 4.83, 23.99], [-5.67, 3.36, 24.06], [-4.98, 0.04, 24.07], [-1.32, 1.49, 24.42], [-3.94, 2.08, 24.16], [-2.79, 1.64, 25.19], [-2.54, 2.62, 26.25], [-3.27, 0.19, 25.42], [-12.59, 3.79, 6.7], [-12.59, 6.38, 6.7], [-13.1, 5.09, 7.33], [-14.68, 5.08, 7.59], [-12.29, 5.09, 8.7], [-0.27, 3.43, 8.24], [-0.28, 6.75, 8.24], [-12.17, 1.7, 8.44], [-14.79, 1.69, 8.39], [-13.49, 1.69, 9.32], [-13.44, 2.97, 10.12], [-13.44, 0.42, 10.12], [-15.95, 3.78, 10.28], [-15.95, 6.4, 10.28], [-15.98, 5.09, 11.04], [-11.93, 5.09, 11.95], [-14.72, 5.09, 11.95], [-13.32, 3.39, 12.18], [-13.32, 0.0, 12.18], [-14.72, 1.7, 12.42], [-11.93, 1.7, 12.42], [0.0, 1.7, 13.33], [0.0, 2.99, 14.11], [0.0, 0.41, 14.11], [-13.32, 3.8, 14.22], [-13.32, 6.38, 14.22], [-13.32, 5.09, 15.01], [-14.6, 5.09, 15.92], [-12.05, 5.09, 15.92], [0.0, 3.39, 16.15], [0.0, 0.0, 16.15], [-12.05, 1.7, 16.39], [-14.6, 1.7, 16.39], [-13.32, 1.7, 17.3], [-13.32, 2.99, 18.08], [-13.32, 0.41, 18.08], [0.0, 3.8, 18.19], [0.0, 6.38, 18.19], [0.0, 5.09, 18.98], [-11.93, 5.09, 19.89], [-14.72, 5.09, 19.89], [-13.32, 3.39, 20.13], [-13.32, 0.0, 20.13], [-14.72, 1.7, 20.36], [-11.93, 1.7, 20.36], [-15.99, 1.63, 21.26], [-15.97, 2.81, 22.2], [-0.01, 0.23, 21.84], [-13.33, 3.81, 22.17], [-13.31, 6.36, 22.17], [-13.32, 5.09, 22.98], [-14.62, 5.03, 23.89], [-12.01, 5.14, 23.88], [-15.78, 3.11, 24.27], [-0.16, 6.58, 23.82], [-12.12, 2.24, 24.06], [-14.51, 1.16, 24.06], [-13.32, 1.7, 24.94], [-14.06, 2.84, 25.66], [-12.58, 0.55, 25.66], [-4.31, 5.54, 43.7], [-2.32, 4.41, 42.24], [-2.31, 6.67, 40.79], [-4.3, 5.56, 37.55], [-2.31, 4.43, 36.1], [-2.31, 6.69, 34.65], [-4.27, 5.59, 31.49], [-2.32, 4.46, 29.96], [-2.3, 6.71, 28.55], [-8.31, 5.54, 43.7], [-6.31, 4.41, 42.24], [-6.31, 6.67, 40.79], [-8.3, 5.56, 37.55], [-6.3, 4.43, 36.1], [-6.3, 6.69, 34.65], [-8.33, 5.62, 31.42], [-6.3, 4.46, 30.06], [-6.22, 6.68, 28.56], [-6.31, 2.15, 43.7], [-4.31, 1.01, 42.24], [-4.31, 3.28, 40.79], [-6.3, 2.17, 37.55], [-4.3, 1.04, 36.1], [-4.31, 3.29, 34.65], [-6.35, 2.17, 31.46], [-4.31, 1.06, 30.03], [-4.38, 3.34, 28.59], [-12.31, 5.54, 43.7], [-10.31, 4.41, 42.24], [-10.31, 6.67, 40.79], [-12.3, 5.56, 37.55], [-10.3, 4.43, 36.1], [-10.3, 6.69, 34.65], [-12.33, 5.57, 31.38], [-10.3, 4.44, 29.97], [-10.33, 6.68, 28.46], [-10.31, 2.15, 43.7], [-8.31, 1.01, 42.24], [-8.31, 3.28, 40.79], [-10.3, 2.17, 37.55], [-8.3, 1.04, 36.1], [-8.3, 3.29, 34.65], [-10.32, 2.16, 31.38], [-8.29, 1.06, 29.87], [-8.32, 3.36, 28.55], [-0.31, 5.54, 43.7], [-14.31, 4.41, 42.24], [-14.3, 6.67, 40.79], [-0.31, 5.56, 37.55], [-14.3, 4.43, 36.1], [-14.3, 6.69, 34.65], [-0.28, 5.57, 31.42], [-14.31, 4.44, 29.92], [-14.34, 6.71, 28.45], [-14.3, 2.15, 43.7], [-12.31, 1.01, 42.24], [-12.31, 3.28, 40.79], [-14.3, 2.17, 37.55], [-12.3, 1.04, 36.1], [-12.3, 3.29, 34.65], [-14.28, 2.18, 31.37], [-12.3, 1.05, 29.91], [-12.27, 3.32, 28.46], [-2.31, 2.15, 43.7], [-0.32, 1.01, 42.24], [-0.31, 3.28, 40.79], [-2.31, 2.17, 37.55], [-0.31, 1.04, 36.1], [-0.31, 3.29, 34.65], [-2.28, 2.21, 31.43], [-0.31, 1.05, 29.96], [-0.29, 3.33, 28.48]], "largest_force_eV_per_A": 0.041}, "run_times": ["structure search with the learned potential PET-MAD and D3 (252 atoms): 1,105 s on 16 vCPUs (AMD EPYC).", "r²SCAN+rVV10 potentials and edges of a bulk crystal in our DFT code, 2 runs (3 to 12 atoms): 4 to 8 s each on 16 vCPUs (AMD EPYC).", "HSE06 band edges of a bulk crystal in our DFT code, 2 runs (3 to 12 atoms): 5 to 18 s each on 16 vCPUs (AMD EPYC).", "r²SCAN+rVV10 relaxation of a slab in our DFT code, 3 runs (72 to 252 atoms): 32 to 901 s each on 16 vCPUs (AMD EPYC).", "r²SCAN+rVV10 single point of a slab in our DFT code, 3 runs (72 to 252 atoms): 30 to 307 s each on 16 vCPUs (AMD EPYC, Intel Xeon)."]}